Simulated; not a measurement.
{"material": "Fm-3m Pt(111) on Pmc2₁ InGaN₂(010) [wurtzite (10-10)]", "family": "metals on semiconductors and insulators", "design": {"substrate": "InGaN2", "film": "Pt", "fit": 1}, "method": "One abrupt interface between two stoichiometric slabs in vacuum, at 0 K, with the film strained to the substrate. Indices are on the axes of each space group's standard setting. Each crystal was relaxed beforehand in r²SCAN+rVV10 in VASP. The learned potential PET-MAD ranked its faces and endings, and with D3 chose the arrangement, and but for magnetic metals and some other magnets set the film's thinning and inner displacements and each slab's far face, which DFT holds as they are. r²SCAN+rVV10 in our DFT code (PAW, 480 eV, dipole correction) relaxed up to 6 Å on each side of the interface, and the same atoms of each slab alone, for up to three pairs of endings. The values are those of the pair with the highest work of separation less the cost of its two cuts, which is the potential's less what the bare slabs gain in DFT. Band edges are those of the unstrained bulk crystals in HSE06, plus any spin–orbit shift from r²SCAN in VASP, lined up by the atoms' potentials in each slab's middle, and followed to the interface along any field there.", "check_against_measurements": {"summary": "The barriers were compared with published measurements on 249 pairs, whatever face was measured and with a pair's two barriers related by its measured gap, and were 0.45 eV off for electrons and 0.53 for holes (root mean square), with the largest misses on wide gaps. Their differences between two substrates under one metal beat predicting none, though for electrons only narrowly without the gaps of over 5 eV, but those between two metals on one substrate didn't: they were 0.44 eV off against 0.38, though 70% of those measured at 0.2 eV or more had the right sign. The works were compared with those of 62 pairs, mostly from liquid drops on ceramics or glass and then raised by 28% (the median by which the solid metals' calculated surface energies exceed their liquids' measured surface tensions), and were 0.76 J/m² too high on average, most of all on nitrides, SiC and diamond, and their differences were worse than predicting none (1.04 against 0.54 J/m²). The dipole is unchecked. Where two metals' barriers were calculated to differ by 0.65 eV or more, the measured difference was typically a third of that, so a ranking of metals is the calculation's, and may not hold in real contacts. The 25 electron barriers that were calculated at 0.6 eV or less, with 1.5 eV or more for holes, were 0.5 eV too low on average. About a fifth of the library was added after this comparison: most of its magnets, ordered alloys and semimetals, every crystal of over 24 atoms, and those with Pr, Nd or a noble gas. Eleven electron barriers with those metals, seven of them Cr's, were then 0.77 eV off, or 0.43 without Cr on BN, which was 2.2 eV too low. Three more were stopped unfinished.", "properties": {"electron barrier": {"bar": "missed, with an error in a change of substrate of 0.63 eV, against a bar of 0.40 and 1.31 for predicting no change", "least_change_taken_as_resolved": "0.65 eV"}, "hole barrier": {"bar": "missed, with an error in a change of substrate of 0.80 eV, against a bar of 0.40 and 1.71 for predicting no change", "least_change_taken_as_resolved": "0.8 eV"}}, "failed": {"a barrier's change between two metals on one substrate": "an error of 0.44 eV, against a bar of 0.40 and 0.38 for predicting no change", "work of separation": "an error in a change of 1.04 J/m², against a bar of 0.45 and 0.54 for predicting no change"}}, "known_limit": "Against measurements of liquid metals on crystals with a gap, this method's works of separation did worse than predicting no change. They are those of ideal, clean faces, and can be many times the measured ones, above all on diamond, SiC and nitrides.", "warnings": ["Under this face, InGaN₂'s ordered cell has planes with unlike shares of In and Ga, where a random alloy's are alike. So its bare levels and the values belong to this ordering and ending, and needn't be the alloy's.", "InGaN₂ is a small ordered cell, which stands for a crystal whose mixed atoms are usually disordered. Its gap and band edges may differ from a random one's by a few tenths of an eV.", "Nothing tests how far the two crystals would react in time, or whether this interface could be grown. Other faces, endings or oxygen contents can give very different values."], "substrate": {"formula": "InGaN2", "space_group": "Pmc2_1", "lattice_lengths_A": [3.341, 5.848, 5.45], "face": "(010)", "cells_in_the_ending": 1, "outer_planes_before_relaxing": "InN, GaN at 1.0 Å, GaN at 2.8 Å", "on_the_relaxed_bare_face": "each element's outermost atom lies at a depth of 0.0 Å for N, 0.2 Å for In and 0.8 Å for Ga", "hse06_gap_eV": 1.59, "r2scan_rvv10_gap_without_spin_orbit_coupling_eV": 0.82, "spin_orbit_coupling_included": true, "bare_ionisation_energy_eV": 5.82, "bare_electron_affinity_eV": 4.23}, "film": {"formula": "Pt", "space_group": "Fm-3m", "lattice_lengths_A": [3.935, 3.935, 3.935], "face": "(111)", "cells_in_the_ending": 1, "outer_planes_before_relaxing": "Pt, Pt at 2.3 Å", "note": "The lattice lengths are the unstrained crystal's, and the bare levels the strained film's.", "bare_work_function_eV": 5.81}, "fit": "8 cells of Pt(111) on 3 of InGaN₂(010), with [10-1] along [001], in 54.6 Å² and 144 atoms; the film is strained by +4.0% and −2.1% in the plane and −1.1% along its normal", "values": {"electron_barrier_eV": 0.46, "hole_barrier_eV": 1.14, "work_of_separation_J_per_m2": 2.74, "shortest_distance_across_A": 2.08, "interface_dipole_eV": 1.13}, "standard_errors": {}, "definitions": {"electron_barrier_eV": "The substrate's conduction edge less the Fermi level.", "hole_barrier_eV": "The Fermi level less the substrate's valence edge.", "work_of_separation_J_per_m2": "The energy to part the interface into two relaxed slabs, with the film still strained.", "shortest_distance_across_A": "The shortest distance between an atom of the substrate and one of the film.", "interface_dipole_eV": "How far joining raises the film's levels against the substrate's, from where a common vacuum level puts them."}, "search": ["the learned potential PET-MAD, with D3's dispersion, relaxed 32 placings of 2 pairs of endings, and has a work of separation of 2.67 J/m² for this one", "InGaN₂ ends, before relaxing and in one cell of its face, in InN, GaN at 1.0 Å, GaN at 2.8 Å", "InGaN₂'s indices are on its ordered cell's axes, and its (010) is the (10-10) face of its parent wurtzite"], "other_endings": ["in the same DFT with InGaN₂ ending in GaN, InN at 1.0 Å, which ranks 0.28 J/m² behind: electron barrier 0.27 eV, hole barrier 1.33 eV, dipole +0.58 eV and work of separation 2.51 J/m², with a bare ionisation energy of 6.56 eV for InGaN₂ and Pt–N nearest across (its joined cell's furthest atom, of Pt, moved 0.74 Å; less sure, for charge in r²SCAN's own bands)"], "bonding": "shortest distance across 2.08 Å (Pt–N, the film's atom first); contacts within 1.17 times their covalent radii and 0.7 Å of both atoms' shortest: Pt–N 5.5 per nm² at 2.08–2.14 Å, Pt–In 9.2 per nm² at 2.56–2.97 Å", "structure": {"cell_A": [[0.0, 5.45, 0.0], [-10.023, 0.0, 0.0], [0.0, 0.0, 48.0]], "symbols": "In N Ga N N Ga N In In N Ga N N Ga N In In N Ga N N Ga N In In N Ga N N Ga N In In N Ga N N Ga N In In N Ga N N Ga N In In N Ga N N Ga N In In N Ga N N Ga N In In N Ga N N Ga N In In N Ga N N Ga N In In N Ga N N Ga N In In N Ga N N Ga N In Pt Pt Pt Pt Pt Pt Pt Pt Pt Pt Pt Pt Pt Pt Pt Pt Pt Pt Pt Pt Pt Pt Pt Pt Pt Pt Pt Pt Pt Pt Pt Pt Pt Pt Pt Pt Pt Pt Pt Pt Pt Pt Pt Pt Pt Pt Pt Pt", "substrate_atoms": 96, "positions_from_the_learned_potential_A": [[-6.68, 5.25, 6.82], [-6.68, 3.22, 6.59], [-5.01, 2.71, 7.43], [-5.01, 0.78, 7.63], [-5.01, 3.5, 9.29], [-5.01, 5.43, 9.46], [-6.68, 0.57, 10.31], [-6.68, 2.74, 10.35], [-6.68, 5.45, 12.39], [-6.68, 3.28, 12.46], [-5.01, 2.72, 13.37], [-5.01, 0.77, 13.46], [-5.01, 3.5, 15.14], [-5.01, 5.44, 15.24], [-6.68, 0.55, 16.15], [-6.68, 2.72, 16.22], [-6.68, 5.45, 18.24], [-6.68, 3.28, 18.31], [-5.01, 2.72, 19.21], [-5.01, 0.77, 19.31], [-5.01, 3.5, 20.99], [-5.01, 5.44, 21.09], [-6.68, 0.55, 22.0], [-6.68, 2.72, 22.06], [-6.66, 0.02, 24.11], [-6.67, 3.29, 24.13], [-5.01, 2.75, 25.05], [-5.01, 0.81, 25.24], [-5.0, 3.58, 26.79], [-5.01, 0.06, 27.07], [-6.77, 0.63, 27.86], [-6.66, 2.82, 27.87], [-3.34, 5.25, 6.82], [-3.34, 3.22, 6.59], [-1.67, 2.71, 7.43], [-1.67, 0.78, 7.63], [-1.67, 3.5, 9.29], [-1.67, 5.43, 9.46], [-3.34, 0.57, 10.31], [-3.34, 2.74, 10.35], [-3.34, 5.45, 12.39], [-3.34, 3.28, 12.46], [-1.67, 2.72, 13.37], [-1.67, 0.77, 13.46], [-1.67, 3.5, 15.14], [-1.67, 5.44, 15.24], [-3.34, 0.55, 16.15], [-3.34, 2.72, 16.22], [-3.34, 5.45, 18.24], [-3.34, 3.28, 18.31], [-1.67, 2.72, 19.21], [-1.67, 0.77, 19.31], [-1.67, 3.5, 20.99], [-1.67, 5.44, 21.09], [-3.34, 0.55, 22.0], [-3.34, 2.72, 22.06], [-3.36, 0.01, 24.1], [-3.35, 3.29, 24.13], [-1.68, 2.72, 25.01], [-1.67, 0.79, 25.14], [-1.67, 3.52, 26.76], [-1.66, 5.45, 26.92], [-3.25, 0.62, 27.88], [-3.35, 2.82, 27.89], [-0.0, 5.25, 6.82], [-10.02, 3.22, 6.59], [-8.35, 2.71, 7.43], [-8.35, 0.78, 7.63], [-8.35, 3.5, 9.29], [-8.35, 5.43, 9.46], [-10.02, 0.57, 10.31], [-10.02, 2.74, 10.35], [0.0, 5.45, 12.39], [0.0, 3.28, 12.46], [-8.35, 2.72, 13.37], [-8.35, 0.77, 13.46], [-8.35, 3.5, 15.14], [-8.35, 5.44, 15.24], [0.0, 0.55, 16.15], [0.0, 2.72, 16.22], [0.0, 5.45, 18.24], [0.0, 3.28, 18.31], [-8.35, 2.72, 19.21], [-8.35, 0.77, 19.31], [-8.35, 3.5, 20.99], [-8.35, 5.44, 21.09], [0.0, 0.55, 22.0], [0.0, 2.72, 22.06], [-0.0, 5.45, 24.08], [-0.0, 3.28, 24.13], [-8.35, 2.72, 25.01], [-8.36, 0.79, 25.13], [-8.35, 3.53, 26.75], [-8.36, 0.0, 26.91], [-0.0, 0.51, 27.81], [-10.02, 2.76, 27.82], [-6.93, 2.15, 41.41], [-6.08, 0.79, 39.15], [-7.72, 3.51, 36.93], [-6.86, 2.13, 34.72], [-6.04, 0.72, 32.47], [-7.31, 0.57, 29.89], [-4.42, 0.79, 41.41], [-3.57, 4.87, 39.15], [-5.22, 2.15, 36.93], [-4.37, 0.79, 34.71], [-3.44, 4.88, 32.49], [-5.0, 4.7, 30.26], [-6.93, 4.88, 41.41], [-6.08, 3.51, 39.15], [-7.72, 0.79, 36.93], [-6.91, 4.87, 34.69], [-5.92, 3.46, 32.55], [-7.44, 3.36, 30.3], [-4.42, 3.51, 41.41], [-3.57, 2.15, 39.15], [-5.22, 4.87, 36.93], [-4.33, 3.52, 34.74], [-3.43, 2.12, 32.53], [-5.0, 2.0, 30.25], [-1.91, 2.15, 41.41], [-1.06, 0.79, 39.15], [-2.71, 3.51, 36.93], [-1.81, 2.16, 34.71], [-1.02, 0.86, 32.27], [-2.68, 0.62, 29.92], [-9.43, 0.79, 41.41], [-8.58, 4.87, 39.15], [-0.21, 2.15, 36.93], [-9.38, 0.79, 34.65], [-8.56, 4.94, 32.25], [-9.98, 5.36, 29.81], [-1.91, 4.88, 41.41], [-1.06, 3.51, 39.15], [-2.71, 0.79, 36.93], [-1.84, 4.91, 34.7], [-0.94, 3.62, 32.53], [-2.56, 3.4, 30.31], [-9.43, 3.51, 41.41], [-8.58, 2.15, 39.15], [-0.21, 4.87, 36.93], [-9.34, 3.53, 34.72], [-8.46, 2.17, 32.5], [-10.01, 2.53, 30.36]], "relaxed_positions_A": [[-6.68, 5.25, 6.82], [-6.68, 3.22, 6.59], [-5.01, 2.71, 7.43], [-5.01, 0.78, 7.63], [-5.01, 3.5, 9.29], [-5.01, 5.43, 9.46], [-6.68, 0.57, 10.31], [-6.68, 2.74, 10.35], [-6.68, 5.45, 12.39], [-6.68, 3.28, 12.46], [-5.01, 2.72, 13.37], [-5.01, 0.77, 13.46], [-5.01, 3.5, 15.14], [-5.01, 5.44, 15.24], [-6.68, 0.55, 16.15], [-6.68, 2.72, 16.22], [-6.68, 5.45, 18.24], [-6.68, 3.28, 18.31], [-5.01, 2.72, 19.21], [-5.01, 0.77, 19.31], [-5.01, 3.5, 20.99], [-5.01, 5.44, 21.09], [-6.68, 0.55, 22.0], [-6.68, 2.72, 22.06], [-6.65, 0.01, 24.11], [-6.66, 3.28, 24.14], [-5.0, 2.74, 25.06], [-5.0, 0.8, 25.26], [-5.0, 3.57, 26.81], [-5.0, 0.04, 27.09], [-6.77, 0.61, 27.86], [-6.66, 2.8, 27.88], [-3.34, 5.25, 6.82], [-3.34, 3.22, 6.59], [-1.67, 2.71, 7.43], [-1.67, 0.78, 7.63], [-1.67, 3.5, 9.29], [-1.67, 5.43, 9.46], [-3.34, 0.57, 10.31], [-3.34, 2.74, 10.35], [-3.34, 5.45, 12.39], [-3.34, 3.28, 12.46], [-1.67, 2.72, 13.37], [-1.67, 0.77, 13.46], [-1.67, 3.5, 15.14], [-1.67, 5.44, 15.24], [-3.34, 0.55, 16.15], [-3.34, 2.72, 16.22], [-3.34, 5.45, 18.24], [-3.34, 3.28, 18.31], [-1.67, 2.72, 19.21], [-1.67, 0.77, 19.31], [-1.67, 3.5, 20.99], [-1.67, 5.44, 21.09], [-3.34, 0.55, 22.0], [-3.34, 2.72, 22.06], [-3.36, 0.01, 24.11], [-3.35, 3.28, 24.14], [-1.67, 2.71, 25.02], [-1.66, 0.77, 25.15], [-1.67, 3.5, 26.77], [-1.65, 5.42, 26.93], [-3.24, 0.61, 27.88], [-3.34, 2.79, 27.9], [-0.0, 5.25, 6.82], [-10.02, 3.22, 6.59], [-8.35, 2.71, 7.43], [-8.35, 0.78, 7.63], [-8.35, 3.5, 9.29], [-8.35, 5.43, 9.46], [-10.02, 0.57, 10.31], [-10.02, 2.74, 10.35], [0.0, 5.45, 12.39], [0.0, 3.28, 12.46], [-8.35, 2.72, 13.37], [-8.35, 0.77, 13.46], [-8.35, 3.5, 15.14], [-8.35, 5.44, 15.24], [0.0, 0.55, 16.15], [0.0, 2.72, 16.22], [0.0, 5.45, 18.24], [0.0, 3.28, 18.31], [-8.35, 2.72, 19.21], [-8.35, 0.77, 19.31], [-8.35, 3.5, 20.99], [-8.35, 5.44, 21.09], [0.0, 0.55, 22.0], [0.0, 2.72, 22.06], [0.0, 5.44, 24.08], [0.01, 3.27, 24.13], [-8.34, 2.71, 25.01], [-8.35, 0.77, 25.14], [-8.33, 3.5, 26.76], [-8.36, -0.03, 26.92], [0.01, 0.48, 27.81], [-10.01, 2.72, 27.81], [-6.95, 2.19, 41.39], [-6.09, 0.82, 39.13], [-7.74, 3.54, 36.92], [-6.89, 2.16, 34.71], [-6.03, 0.77, 32.47], [-7.32, 0.63, 29.91], [-4.44, 0.82, 41.39], [-3.59, 4.91, 39.13], [-5.24, 2.18, 36.92], [-4.39, 0.82, 34.72], [-3.46, 4.91, 32.51], [-5.0, 4.78, 30.28], [-6.95, 4.91, 41.39], [-6.09, 3.55, 39.13], [-7.74, 0.82, 36.92], [-6.93, 4.89, 34.69], [-5.96, 3.5, 32.54], [-7.5, 3.43, 30.29], [-4.44, 3.55, 41.39], [-3.59, 2.18, 39.13], [-5.24, 4.91, 36.92], [-4.36, 3.55, 34.74], [-3.46, 2.16, 32.52], [-5.02, 2.1, 30.25], [-1.93, 2.19, 41.39], [-1.08, 0.82, 39.13], [-2.73, 3.54, 36.92], [-1.83, 2.2, 34.7], [-1.03, 0.88, 32.29], [-2.66, 0.67, 29.94], [-9.45, 0.82, 41.39], [-8.6, 4.91, 39.13], [-0.23, 2.18, 36.92], [-9.41, 0.82, 34.64], [-8.56, 4.95, 32.27], [-9.96, 5.32, 29.8], [-1.93, 4.91, 41.39], [-1.08, 3.55, 39.13], [-2.73, 0.82, 36.92], [-1.85, 4.94, 34.7], [-0.96, 3.65, 32.51], [-2.57, 3.47, 30.31], [-9.45, 3.55, 41.39], [-8.6, 2.18, 39.13], [-0.23, 4.91, 36.92], [-9.36, 3.56, 34.7], [-8.46, 2.17, 32.47], [-10.06, 2.5, 30.35]], "largest_force_eV_per_A": 0.024}, "run_times": ["structure search with the learned potential PET-MAD and D3 (144 atoms): 240 s on 16 vCPUs (Intel Xeon).", "r²SCAN+rVV10 potentials and edges of a bulk crystal in our DFT code (8 atoms): 4 s on 16 vCPUs (AMD EPYC).", "HSE06 band edges of a bulk crystal in our DFT code (8 atoms): 22 s on 16 vCPUs (AMD EPYC).", "r²SCAN+rVV10 relaxation of a slab in our DFT code, 5 runs (48 to 144 atoms): 44 to 489 s each on 16 vCPUs (AMD EPYC).", "r²SCAN+rVV10 single point of a slab in our DFT code, 5 runs (48 to 144 atoms): 78 to 510 s each on 16 vCPUs (AMD EPYC, Intel Xeon)."]}